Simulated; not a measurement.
{"material": "Cmcm CaAg(010) on P-3m1 La₂O₂S(0001)", "family": "metals on semiconductors and insulators", "design": {"substrate": "La2O2S", "film": "CaAg", "fit": 1}, "method": "One abrupt interface between two stoichiometric slabs in vacuum, at 0 K, with the film strained to the substrate. Indices are on the axes of each space group's standard setting. Each crystal was relaxed beforehand in r²SCAN+rVV10 in VASP. The learned potential PET-MAD ranked its faces and endings, and with D3 chose the arrangement, and but for magnetic metals and some other magnets set the film's thinning and inner displacements and each slab's far face, which DFT holds as they are. r²SCAN+rVV10 in our DFT code (PAW, 480 eV, dipole correction) relaxed up to 6 Å on each side of the interface, and the same atoms of each slab alone, for up to three pairs of endings. The values are those of the pair with the highest work of separation less the cost of its two cuts, which is the potential's less what the bare slabs gain in DFT. Band edges are those of the unstrained bulk crystals in HSE06, plus any spin–orbit shift from r²SCAN in VASP, lined up by the atoms' potentials in each slab's middle, and followed to the interface along any field there.", "check_against_measurements": {"summary": "The barriers were compared with published measurements on 249 pairs, whatever face was measured and with a pair's two barriers related by its measured gap, and were 0.45 eV off for electrons and 0.53 for holes (root mean square), with the largest misses on wide gaps. Their differences between two substrates under one metal beat predicting none, though for electrons only narrowly without the gaps of over 5 eV, but those between two metals on one substrate didn't: they were 0.44 eV off against 0.38, though 70% of those measured at 0.2 eV or more had the right sign. The works were compared with those of 62 pairs, mostly from liquid drops on ceramics or glass and then raised by 28% (the median by which the solid metals' calculated surface energies exceed their liquids' measured surface tensions), and were 0.76 J/m² too high on average, most of all on nitrides, SiC and diamond, and their differences were worse than predicting none (1.04 against 0.54 J/m²). The dipole is unchecked. Where two metals' barriers were calculated to differ by 0.65 eV or more, the measured difference was typically a third of that, so a ranking of metals is the calculation's, and may not hold in real contacts. The 25 electron barriers that were calculated at 0.6 eV or less, with 1.5 eV or more for holes, were 0.5 eV too low on average. About a fifth of the library was added after this comparison: most of its magnets, ordered alloys and semimetals, every crystal of over 24 atoms, and those with Pr, Nd or a noble gas. Eleven electron barriers with those metals, seven of them Cr's, were then 0.77 eV off, or 0.43 without Cr on BN, which was 2.2 eV too low. Three more were stopped unfinished.", "properties": {"electron barrier": {"bar": "missed, with an error in a change of substrate of 0.63 eV, against a bar of 0.40 and 1.31 for predicting no change", "least_change_taken_as_resolved": "0.65 eV"}, "hole barrier": {"bar": "missed, with an error in a change of substrate of 0.80 eV, against a bar of 0.40 and 1.71 for predicting no change", "least_change_taken_as_resolved": "0.8 eV"}}, "failed": {"a barrier's change between two metals on one substrate": "an error of 0.44 eV, against a bar of 0.40 and 0.38 for predicting no change", "work of separation": "an error in a change of 1.04 J/m², against a bar of 0.45 and 0.54 for predicting no change"}}, "known_limit": "Against measurements of liquid metals on crystals with a gap, this method's works of separation did worse than predicting no change. They are those of ideal, clean faces, and can be many times the measured ones, above all on diamond, SiC and nitrides.", "warnings": ["Nothing tests how far the two crystals would react in time, or whether this interface could be grown. Other faces, endings or oxygen contents can give very different values."], "substrate": {"formula": "La2O2S", "space_group": "P-3m1", "lattice_lengths_A": [4.042, 4.042, 6.931], "face": "(0001)", "cells_in_the_ending": 1, "outer_planes_before_relaxing": "O, La at 0.6 Å, S at 2.6 Å", "on_the_relaxed_bare_face": "each element's outermost atom lies at a depth of 0.0 Å for O, 0.6 Å for La and 2.5 Å for S", "hse06_gap_eV": 4.08, "r2scan_rvv10_gap_without_spin_orbit_coupling_eV": 3.34, "spin_orbit_coupling_included": true, "bare_ionisation_energy_eV": 5.58, "bare_electron_affinity_eV": 1.49}, "film": {"formula": "CaAg", "space_group": "Cmcm", "lattice_lengths_A": [3.979, 11.276, 4.695], "face": "(010)", "cells_in_the_ending": 1, "outer_planes_before_relaxing": "Ca, Ag at 0.8 Å, Ag at 2.4 Å", "on_the_relaxed_bare_face": "each element's outermost atom lies at a depth of 0.0 Å for Ca and 0.7 Å for Ag", "note": "The lattice lengths are the unstrained crystal's, and the bare levels the strained film's.", "bare_work_function_eV": 2.7}, "fit": "3 cells of CaAg(010) on 4 of La₂O₂S(0001), with [100] along [11-20], in 56.6 Å² and 96 atoms; the film is strained by +1.6% and −0.6% in the plane and −0.3% along its normal", "values": {"electron_barrier_eV": 0.44, "hole_barrier_eV": 3.64, "work_of_separation_J_per_m2": 0.73, "shortest_distance_across_A": 2.34, "interface_dipole_eV": 0.77}, "standard_errors": {}, "definitions": {"electron_barrier_eV": "The substrate's conduction edge less the Fermi level.", "hole_barrier_eV": "The Fermi level less the substrate's valence edge.", "work_of_separation_J_per_m2": "The energy to part the interface into two relaxed slabs, with the film still strained.", "shortest_distance_across_A": "The shortest distance between an atom of the substrate and one of the film.", "interface_dipole_eV": "How far joining raises the film's levels against the substrate's, from where a common vacuum level puts them."}, "search": ["the learned potential PET-MAD, with D3's dispersion, relaxed 32 placings, and has a work of separation of 0.91 J/m² for this one", "La₂O₂S ends, before relaxing and in one cell of its face, in O, La at 0.6 Å, S at 2.6 Å", "CaAg ends, before relaxing and in one cell of its face, in Ca, Ag at 0.8 Å, Ag at 2.4 Å"], "other_endings": [], "bonding": "shortest distance across 2.34 Å (Ca–O, the film's atom first); contacts within 1.17 times their covalent radii and 0.7 Å of both atoms' shortest: Ca–O 5.3 per nm² at 2.34–2.36 Å, Ag–La 3.5 per nm² at 3.70–3.86 Å", "structure": {"cell_A": [[4.042, 0.0, 0.0], [0.0, 14.003, 0.0], [0.0, 0.0, 50.4]], "symbols": "O La S La O O La S La O O La S La O O La S La O O La S La O O La S La O O La S La O O La S La O O La S La O O La S La O O La S La O O La S La O Ca Ag Ag Ca Ca Ag Ag Ca Ca Ag Ag Ca Ca Ag Ag Ca Ca Ag Ag Ca Ca Ag Ag Ca Ca Ag Ag Ca Ca Ag Ag Ca Ca Ag Ag Ca", "substrate_atoms": 60, "positions_from_the_learned_potential_A": [[4.04, 2.33, 7.41], [2.02, 1.16, 7.98], [4.04, 0.0, 9.95], [4.04, 2.33, 11.91], [2.02, 1.17, 12.54], [-0.0, 2.33, 14.32], [2.02, 1.17, 14.95], [0.0, 0.0, 16.9], [-0.0, 2.33, 18.84], [2.02, 1.17, 19.47], [-0.0, 2.33, 21.25], [2.02, 1.18, 21.82], [0.03, 13.98, 23.72], [4.02, 2.24, 25.6], [1.99, 1.14, 26.16], [2.02, 5.83, 7.41], [4.04, 4.66, 7.98], [2.02, 3.5, 9.95], [2.01, 5.83, 11.91], [4.04, 4.67, 12.54], [2.02, 5.83, 14.32], [4.04, 4.67, 14.95], [2.02, 3.5, 16.9], [2.02, 5.83, 18.84], [4.04, 4.67, 19.47], [2.02, 5.83, 21.25], [4.04, 4.68, 21.86], [2.03, 3.57, 23.84], [2.06, 5.8, 25.89], [0.2, 4.44, 26.56], [4.04, 9.33, 7.41], [2.02, 8.17, 7.98], [4.04, 7.0, 9.95], [4.04, 9.33, 11.91], [2.02, 8.17, 12.54], [-0.0, 9.34, 14.32], [2.02, 8.17, 14.95], [-0.0, 7.0, 16.9], [-0.0, 9.34, 18.84], [2.02, 8.17, 19.47], [-0.0, 9.34, 21.25], [2.01, 8.16, 21.87], [4.02, 7.01, 24.01], [3.9, 9.43, 25.84], [1.76, 8.16, 26.58], [2.02, 12.83, 7.41], [4.04, 11.67, 7.98], [2.02, 10.5, 9.95], [2.01, 12.83, 11.91], [4.04, 11.67, 12.54], [2.02, 12.84, 14.32], [4.04, 11.67, 14.95], [2.02, 10.5, 16.9], [2.02, 12.84, 18.84], [4.04, 11.67, 19.47], [2.02, 12.84, 21.25], [4.04, 11.66, 21.83], [1.97, 10.47, 23.91], [2.11, 12.91, 25.6], [0.11, 11.87, 26.46], [0.75, 10.37, 42.99], [2.76, 8.04, 42.22], [2.77, 10.37, 40.61], [0.74, 8.04, 39.85], [2.77, 10.37, 37.45], [0.74, 8.04, 36.67], [0.74, 10.37, 35.03], [2.77, 8.04, 34.26], [0.77, 10.41, 31.89], [2.91, 8.04, 31.22], [2.83, 10.28, 29.51], [1.05, 8.01, 28.77], [0.75, 5.71, 42.99], [2.76, 3.37, 42.22], [2.77, 5.7, 40.61], [0.74, 3.37, 39.85], [2.77, 5.7, 37.45], [0.74, 3.37, 36.67], [0.74, 5.7, 35.03], [2.77, 3.37, 34.26], [0.79, 5.67, 31.93], [2.73, 3.33, 31.05], [2.79, 5.78, 29.56], [0.67, 3.7, 28.69], [0.75, 1.04, 42.99], [2.76, 12.71, 42.22], [2.77, 1.04, 40.61], [0.74, 12.71, 39.85], [2.77, 1.04, 37.45], [0.74, 12.71, 36.67], [0.74, 1.04, 35.03], [2.77, 12.71, 34.26], [0.68, 1.03, 31.73], [2.67, 12.73, 31.02], [2.71, 1.05, 29.24], [0.53, 12.45, 28.64]], "relaxed_positions_A": [[4.04, 2.33, 7.41], [2.02, 1.16, 7.98], [4.04, 0.0, 9.95], [4.04, 2.33, 11.91], [2.02, 1.17, 12.54], [0.0, 2.33, 14.32], [2.02, 1.17, 14.95], [0.0, 0.0, 16.9], [0.0, 2.33, 18.84], [2.02, 1.17, 19.47], [0.0, 2.33, 21.25], [2.03, 1.18, 21.86], [0.03, 13.97, 23.7], [4.03, 2.24, 25.63], [1.99, 1.14, 26.04], [2.02, 5.83, 7.41], [4.04, 4.66, 7.98], [2.02, 3.5, 9.95], [2.01, 5.83, 11.91], [4.04, 4.67, 12.54], [2.02, 5.83, 14.32], [4.04, 4.67, 14.95], [2.02, 3.5, 16.9], [2.02, 5.83, 18.84], [4.04, 4.67, 19.47], [2.02, 5.83, 21.25], [4.04, 4.68, 21.9], [2.04, 3.56, 23.8], [2.08, 5.8, 25.94], [0.23, 4.45, 26.52], [4.04, 9.33, 7.41], [2.02, 8.17, 7.98], [4.04, 7.0, 9.95], [4.04, 9.33, 11.91], [2.02, 8.17, 12.54], [0.0, 9.34, 14.32], [2.02, 8.17, 14.95], [0.0, 7.0, 16.9], [0.0, 9.34, 18.84], [2.02, 8.17, 19.47], [0.0, 9.34, 21.25], [2.02, 8.16, 21.91], [4.02, 7.01, 23.95], [3.89, 9.43, 25.92], [1.72, 8.16, 26.56], [2.02, 12.83, 7.41], [4.04, 11.67, 7.98], [2.02, 10.5, 9.95], [2.01, 12.83, 11.91], [4.04, 11.67, 12.54], [2.02, 12.84, 14.32], [4.04, 11.67, 14.95], [2.02, 10.5, 16.9], [2.02, 12.84, 18.84], [4.04, 11.67, 19.47], [2.02, 12.84, 21.25], [4.04, 11.66, 21.87], [1.98, 10.47, 23.88], [2.11, 12.9, 25.63], [0.12, 11.88, 26.44], [0.75, 10.38, 42.98], [2.76, 8.05, 42.22], [2.77, 10.38, 40.61], [0.74, 8.05, 39.85], [2.77, 10.38, 37.45], [0.74, 8.05, 36.67], [0.74, 10.38, 35.03], [2.77, 8.05, 34.26], [0.77, 10.42, 31.89], [2.93, 8.05, 31.2], [2.81, 10.29, 29.53], [1.06, 8.02, 28.82], [0.75, 5.72, 42.98], [2.76, 3.38, 42.22], [2.77, 5.72, 40.61], [0.74, 3.38, 39.85], [2.77, 5.72, 37.45], [0.74, 3.38, 36.67], [0.74, 5.72, 35.03], [2.77, 3.38, 34.26], [0.82, 5.69, 31.93], [2.72, 3.35, 31.03], [2.82, 5.79, 29.57], [0.66, 3.72, 28.72], [0.75, 1.05, 42.98], [2.76, 12.72, 42.22], [2.77, 1.05, 40.61], [0.74, 12.72, 39.85], [2.77, 1.05, 37.45], [0.74, 12.72, 36.67], [0.74, 1.05, 35.03], [2.77, 12.72, 34.26], [0.65, 1.04, 31.72], [2.64, 12.74, 31.0], [2.69, 1.07, 29.26], [0.5, 12.45, 28.68]], "largest_force_eV_per_A": 0.021}, "run_times": ["structure search with the learned potential PET-MAD and D3 (96 atoms): 83 s on 16 vCPUs (Intel Xeon).", "r²SCAN+rVV10 potentials and edges of a bulk crystal in our DFT code (5 atoms): 5 s on 16 vCPUs (AMD EPYC).", "HSE06 band edges of a bulk crystal in our DFT code (5 atoms): 8 s on 16 vCPUs (AMD EPYC).", "r²SCAN+rVV10 relaxation of a slab in our DFT code, 2 runs (60 to 96 atoms): 88 to 323 s each on 16 vCPUs (AMD EPYC, Intel Xeon).", "r²SCAN+rVV10 single point of a slab in our DFT code, 2 runs (60 to 96 atoms): 105 to 233 s each on 16 vCPUs (Intel Xeon).", "r²SCAN+rVV10 relaxation of a slab in our DFT code (36 atoms): 113 s on 16 vCPUs (AMD EPYC).", "r²SCAN+rVV10 single point of a slab in our DFT code (36 atoms): 107 s on 16 vCPUs (AMD EPYC)."]}